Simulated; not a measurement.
{"reaction": "MoH2Cp2 + Si(OH)3(Si(OH)3) → MoH2(Si(OH)3)Cp + Si(OH)3(cyclo[CHCHCHCHCH])", "site": "Si(OH)3(Si(OH)3) stands for an oxygen vacancy, which is an Si–Si bond. The surface is silica.", "what": "Exchange. It breaks Mo–C and Si–Si, and makes Mo–Si and Si–C.", "abbreviations": {"Cp": "cyclopentadienyl, C5H5"}, "about": "In area-selective deposition, unwanted growth often starts at a few sites or flaws of the surface that should stay bare. This is one first reaction at such a site, of a precursor, a fragment of one, an inhibitor, a co-reactant or a by-product. The second reactant is a small molecule that stands for one site of a surface, and its other groups only cap the bonds that would go on into the solid. It's free in the gas, so it lacks the solid's stiffness, crowding and neighbouring sites, and a cap that bends round and binds can set a value or a trend. Each molecule is taken as a monomer, though some dimerise, as many of Al's do. The entropies and rates are those of two free molecules, so they don't give a chance of sticking to a surface. The reaction was listed by rule, so the same pair may react faster in another way, and its molecules may never have been made. A complex may be held by a cap, and needn't be the lowest. Formulas show which atoms were joined at the start, and no multiple bonds.", "method": {"program": "PySCF 2.15.1, in Gaussian basis sets with density fitting. Elements beyond Kr have scalar-relativistic core potentials, and lighter ones no relativity.", "search": "The learned potential OrbMol-v2 searched each molecule's shapes, conformers and spins. It sought the path from random guesses with the bonds half made, and by drawing the free molecules together, and followed each saddle down on both sides. Isomers of one complex are taken to interconvert freely.", "structures": "The lowest few forms of each molecule and the lowest path's saddles were relaxed in ωB97X-D3(BJ), in def2-TZVP with def2-SVP on C and H. So were that path's intermediates, and the reactants' complex and the deepest one where the potential binds them by over 34 kJ/mol, in one whole spin. That functional also gave the harmonic vibrations (by finite differences), the dipoles, the Mayer bond orders and the Hirshfeld charges, whose free atoms are spherical, spin-restricted Hartree–Fock ones.", "energies": "Single points on those structures in def2-TZVPD, with no counterpoise correction. ωB97M-V is the main method, and each molecule has the spin that is lowest in it. Open shells are unrestricted, and so is a singlet saddle, pair's complex or molecule with a partly filled d shell, where ωB97X-D3(BJ) finds that lower. Those states were tested for stability only in that functional, from which the others start. The d⁰ molecules of Cr, Ru and Os were tested too, unless a doubt says otherwise, but are taken as open shells only where all four functionals prefer that by 8 kJ/mol or more, since exact exchange favours it. Other singlet molecules are restricted and untested. r²SCAN has no exact exchange, and usually puts barriers too low. Spin–orbit coupling is left out, but for the levels of free O, OH and halogen atoms, which are from separate first-order PBE0 runs in our DFT code.", "thermal_terms": "Ideal gases at 1 bar, of rigid rotors with unscaled harmonic vibrations, each in one conformer. The entropy of modes under about 100 cm⁻¹ is damped by Grimme's formula. All the methods share these terms."}, "known_errors": ["Against measurements on small molecules, ωB97M-V missed three of our five marks. Its reaction enthalpies are off by 7 kJ/mol on average (8%) in 27 cases with no transition metal, which passed, and by 20 (24%) in 14 with one, which missed. Its 16 rates of abstraction are off threefold on average, which passed. Its 12 other rates are off twentyfold, and their changes between like cases by 106%, which missed. The worst are its only two of transition metals: Ti(NMe2)4 with NH3 is ten million times too slow, for no known reason, and Fe(CO)4 with H2, which changes spin, 20,000 times too fast. Its 20 activation energies are off by 7 kJ/mol (42%), which missed. In that order CCSD(T), which lacks that Ti case, is off by 6%, 16%, elevenfold, eightfold and 21%. Four more cases have no calculated rate. Nearly all the rates are of silanes and germanes, and none is of Mo, W, Ru, Rh or Ir, nor of an exchange between centres, a silylation, an addition to an oxo or a transfer of O.", "In 47 random cases with a rate, most of them small, a separate search from other random starts gave one over ten times higher in 1 (2%), by 300,000 times, and over ten times lower in 2.", "DFT refines only the potential's lowest saddle for a stage, unless that fails. ", "No site's model was checked against a measurement on a surface. So a small difference between two sites may be chance."], "molecules": {"MoH2Cp2": {"spin": "singlet", "reacting_bonds": ["Mo–C 2.22 Å, order 0.54; summed over that group's 5 donor atoms, 2.41"], "charges_e": ["Mo +0.35"], "dipole_D": 1.38, "symmetry_number": 2}, "Si(OH)3(Si(OH)3)": {"spin": "singlet", "reacting_bonds": ["Si–Si 2.32 Å, order 0.88"], "charges_e": ["Si +0.42"], "dipole_D": 0.12, "symmetry_number": 2}, "MoH2(Si(OH)3)Cp": {"spin": "triplet", "other_spins_over_it_kJ_mol": {"singlet": {"ωB97M-V": 19.3, "PW6B95-D3(BJ)": 5.1, "PBE0-D3(BJ)": 17.7, "r²SCAN-D4": 18.2}}, "reacting_bonds": ["Mo–Si 2.35 Å, order 0.90"], "charges_e": ["Mo +0.33"], "dipole_D": 1.9, "symmetry_number": 1}, "Si(OH)3(cyclo[CHCHCHCHCH])": {"spin": "singlet", "reacting_bonds": ["Si–C 1.88 Å, order 0.95"], "charges_e": ["Si +0.52"], "dipole_D": 0.96, "symmetry_number": 1}}, "reaction_enthalpy_at_298_K_kJ_mol": {"ωB97M-V": 194.6, "PW6B95-D3(BJ)": 220.3, "PBE0-D3(BJ)": 209.7, "r²SCAN-D4": 205.2, "range": "25.7 kJ/mol, 12% of their mean size", "signs": "agree"}, "of_which_zero_point_kJ_mol": -7.8, "reaction_entropy_at_298_K_J_mol_K": 36.3, "ωB97M-V_reaction_free_energy_at_1_bar_kJ_mol": {"100 °C": 181.1, "200 °C": 177.4, "300 °C": 173.6, "400 °C": 169.8}, "paths": [{"whole_spin": "singlet", "tries": 680, "path": "The lowest found, which DFT didn't confirm whole, so it has no rate. A lower one may exist.", "stages": [{"no_saddle_in_DFT": "The potential has one between the reactants' complex and an intermediate. DFT converged no saddle from it.", "electronic_energy_of_the_potentials_saddle_over_the_free_reactants_kJ_mol": {"ωB97M-V": 292.0, "PW6B95-D3(BJ)": 261.9, "PBE0-D3(BJ)": 279.1, "r²SCAN-D4": 279.7, "range": "30.1 kJ/mol, 11% of their mean size", "signs": "agree"}}, {"saddle_between": "an intermediate that of the reacting bonds has only the old Mo–C and the new Mo–Si and the products' complex, by descents in DFT", "imaginary_mode_cm-1": "133i", "enthalpy_over_the_free_reactants_at_298_K_kJ_mol": {"signs": "agree"}, "of_which_zero_point_kJ_mol": 11.2, "entropy_at_298_K_J_mol_K": -227.2, "parting": ["Mo–C 2.16 Å, order 0.64; summed over that group's 5 donor atoms, 1.60", "Si–Si 3.31 Å, order 0.06"], "forming": ["Mo–Si 2.44 Å, order 0.90", "Si–C 2.07 Å, order 0.69"], "other_bonds_between_the_two": ["Mo–Si 3.02 Å, order 0.27", "H–Si 1.81 Å, order 0.34"], "charge_on_the_first_reactants_atoms_e": 0.15, "structure_Å": "Mo 0.00 0.00 0.00; C -1.51 -1.60 0.57; H -2.38 -1.37 1.19; C -0.25 -2.07 1.03; H 0.03 -2.25 2.06; C 0.57 -2.28 -0.11; H 1.61 -2.61 -0.08; C -0.18 -1.98 -1.27; H 0.17 -2.06 -2.30; C -1.46 -1.53 -0.86; H -2.28 -1.23 -1.52; C 2.21 1.08 -0.60; H 3.25 0.85 -0.86; C 1.91 2.55 -0.46; H 2.50 3.23 0.16; C 0.78 2.83 -1.13; H 0.28 3.79 -1.18; C 0.26 1.58 -1.76; H -0.50 1.57 -2.54; C 1.27 0.60 -1.64; H 1.50 -0.20 -2.33; H -1.46 0.77 -0.06; H -0.16 1.55 0.64; O -1.79 1.14 2.71; H -2.32 1.50 1.99; Si -0.21 0.83 2.29; O 0.75 2.14 2.72; H 0.72 2.32 3.67; O 0.18 -0.24 3.55; H -0.58 -0.52 4.08; Si 2.80 0.09 1.12; O 4.04 -0.67 0.33; H 4.44 -1.37 0.86; O 3.31 1.40 1.94; H 2.56 1.91 2.29; O 2.38 -1.12 2.15; H 1.71 -0.93 2.82"}], "lowest_complexes_found": [{"what": "the products' complex", "enthalpy_over_the_free_reactants_at_298_K_kJ_mol": {"ωB97M-V": -50.7, "PW6B95-D3(BJ)": -40.0, "PBE0-D3(BJ)": -52.9, "r²SCAN-D4": -46.3, "range": "12.9 kJ/mol, 27% of their mean size", "signs": "agree"}, "entropy_at_298_K_J_mol_K": -224.3, "parting": ["Mo–C 2.22 Å, order 0.57; summed over that group's 5 donor atoms, 2.57", "Si–Si 3.79 Å, order 0.00"], "forming": ["Mo–Si 2.45 Å, order 0.85", "Si–C 1.86 Å, order 1.04"], "other_bonds_between_the_two": ["H–Si 2.12 Å, order 0.13"], "charge_on_the_first_reactants_atoms_e": 0.13}, {"what": "the reactants' complex", "enthalpy_over_the_free_reactants_at_298_K_kJ_mol": {"ωB97M-V": -53.2, "PW6B95-D3(BJ)": -50.8, "PBE0-D3(BJ)": -57.7, "r²SCAN-D4": -52.8, "range": "6.9 kJ/mol, 13% of their mean size", "signs": "agree"}, "entropy_at_298_K_J_mol_K": -180.8, "parting": ["Mo–C 2.23 Å, order 0.56; summed over that group's 5 donor atoms, 2.52", "Si–Si 2.33 Å, order 0.86"], "forming": ["Mo–Si 4.47 Å, order 0.00", "Si–C 3.95 Å, order 0.00"], "charge_on_the_first_reactants_atoms_e": 0.16}, {"what": "an intermediate that of the reacting bonds has only the old Mo–C and the new Mo–Si", "enthalpy_over_the_free_reactants_at_298_K_kJ_mol": {"ωB97M-V": 18.6, "PW6B95-D3(BJ)": 15.1, "PBE0-D3(BJ)": 16.7, "r²SCAN-D4": 23.4, "range": "8.3 kJ/mol, 45% of their mean size", "signs": "agree"}, "entropy_at_298_K_J_mol_K": -203.9, "parting": ["Mo–C 2.25 Å, order 0.54; summed over that group's 5 donor atoms, 1.92", "Si–Si 3.51 Å, order 0.05"], "forming": ["Mo–Si 2.49 Å, order 0.70", "Si–C 2.77 Å, order 0.09"], "other_bonds_between_the_two": ["Mo–Si 2.48 Å, order 0.81", "H–Si 2.00 Å, order 0.20", "H–Si 1.90 Å, order 0.24", "H–Si 1.73 Å, order 0.34"], "charge_on_the_first_reactants_atoms_e": 0.24}]}, {"whole_spin": "triplet", "tries": 890, "path": "The lowest that one search found, which DFT didn't confirm whole, so it has no rate. A lower one may exist.", "another_search": "Those tries were in two searches, of which the other gave a path that DFT didn't confirm whole.", "stages": [{"no_saddle_in_DFT": "The potential has one between the reactants' complex and an intermediate. Its run crashed, or ran out of time or memory."}, {"no_saddle_in_DFT": "The potential has one between an intermediate and the products' complex. Its run crashed, or ran out of time or memory."}]}], "doubts": ["Some of these results are doubtful; see the notes after them."], "notes_on_the_results": {"doubts": ["In the product the new group has bent back and binds the metal again (Mo–O 2.29 Å, order 0.32), which lowers its enthalpy and entropy. A surface may not allow that, unless it's by a neighbouring group of the site itself.", "On the potential the singlet saddle's descent towards the reactants stops in a strained form, about 98 kJ/mol over them. The way between the two wasn't sought, so the barrier may be higher.", "DFT didn't confirm the potential's lowest saddle for a stage of the singlet path, so the one given is from its next, which was up to 39 kJ/mol higher."]}, "run_times": ["search over shapes, conformers and spins, with the learned potential OrbMol-v2, 4 runs (14 to 23 atoms): 56 to 364 s each on 4 vCPUs (AMD EPYC, Intel Xeon).", "ωB97X-D3(BJ) relaxations and vibrations, and single points in four functionals, in PySCF, 3 runs (14 to 23 atoms): 511 to 2,501 s each on 8 vCPUs (AMD EPYC).", "ωB97X-D3(BJ) relaxations and vibrations, and single points in four functionals, in PySCF (20 atoms): 6,171 s on 16 vCPUs (AMD EPYC).", "search for a reaction's path, with the learned potential OrbMol-v2, 4 runs (37 atoms): 5,245 to 8,343 s each on 16 vCPUs (AMD EPYC, Intel Xeon).", "ωB97X-D3(BJ) saddle search and vibrations, and single points in four functionals, in PySCF, 4 runs (37 atoms): 15,435 to 56,975 s each on 32 vCPUs (AMD EPYC, Intel Xeon).", "ωB97X-D3(BJ) relaxation of a complex, its vibrations, and single points in four functionals, in PySCF, 3 runs (37 atoms): 9,115 to 12,234 s each on 32 vCPUs (AMD EPYC).", "a saddle search in PySCF, with no result as it passed its time limit, 2 runs: 60,004 s each on 32 vCPUs (AMD EPYC, Intel Xeon).", "a saddle search in PySCF, with no result as it passed its time limit, 2 runs: 60,004 s each on 60 vCPUs (Intel Xeon)."]}